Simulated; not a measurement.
{"subject": "Segregation of Ru to the Σ3 (112)[1-10] symmetric tilt boundary of Mo (bcc)", "series": ["Guests at the Σ3 (112)[1-10] symmetric tilt boundary of Mo (bcc), in which the guest changes", "Ru at the grain boundaries of Mo (bcc), in which the boundary changes", "Ru at the Σ3 (112)[1-10] symmetric tilt boundary of bcc metals, in which the host changes"], "method": "Plane-wave PAW r²SCAN, at a cutoff of 450 eV, with no spin–orbit coupling, zero-point energy or entropy. The periodic cell has 120 sites and one guest for every 0.73 nm² of the boundary, 8.9 Å from its images. Its size is fixed, and its second boundary, whose atoms are held, is 12.9 Å away. The learned potential PET-MAD proposed forms at the boundary from 18 starts. r²SCAN relaxed 3 of those forms, mostly the likeliest to be lowest. The perfect crystal, in a cell of 128 sites, was searched likewise. The starts had the guest both on sites and in holes, and an atom that it replaces goes to the perfect crystal. A guest beside a vacancy wasn't tried, and a large one may lie lower there. Relaxations ran to 0.015 eV/Å, looser than the program's default, on 6 k-points with a Gaussian smearing of 0.25 eV. Each energy is a single point on 30 k-points, at a smearing of 0.15 eV, with a search for lower electronic states, extrapolated to no smearing. In those the program solves a few k-points and interpolates to the rest, which isn't its default, and the search's trials take a coarser mesh. The other cells' meshes are about as dense. The other methods are such single points on r²SCAN's lowest structures, scaled to their own volume of Mo: PBEsol (360 eV, lengths × 0.9932) and RPBE (360 eV, lengths × 1.008). Neighbours are an element's atoms up to 1.25 times as far as its nearest. A segregation energy is a form's energy less that of the guest's lowest form in the perfect crystal, so a negative one means that the boundary binds it. Whether the guest would dissolve or precipitate isn't tested.", "known_errors": "In our tests on 14 cases in metals, twice the area moved the lowest segregation energy by 0.04 eV on average (6% of the mean size, and at most 0.20 eV), and the change in the work of separation by 0.05 eV on average (5% of the mean size, and at most 0.39 eV). Harder searches on other potentials found a form over 0.05 eV lower, in the bulk or at the boundary, in none of 40 random cases, and on the faces in 1 of 40.", "lab_check": "This sort missed its lab check, of segregation energies in metals. Differences between guests' enthalpies in one metal were off by 0.43 eV, or 139% of their measured size. The median of three of our higher-energy boundaries stood for a polycrystal. Ours is the lowest site's energy at 0 K, while a measurement is made hot, and averages over many sites.", "clean_boundary": {"method": "r²SCAN", "crystal": "bcc", "sigma": 3, "disorientation_deg": 60.0, "energy_J_m2": 0.627, "excess_volume_A": 0.07, "work_of_separation_J_m2": 5.64, "roomiest_hole_radius_A": 1.95, "roomiest_hole_radius_in_the_bulk_A": 1.76, "repeat_in_coincidence_cells": 1, "found_by": "A search of 3,682 trials on interatomic potentials, ranked by the learned PET-MAD, varied the grains' slide, the boundary's number of atoms and its repeat, at the crystal's composition. r²SCAN relaxed the lowest candidates, and this is the lowest of those that ended soundly, or the simplest that ties with it."}, "in_the_perfect_crystal": [{"form": "in place of Mo", "r²SCAN": {"site_without_the_guest": {"neighbours": "14 Mo at a mean 2.91 Å", "Voronoi_volume_A3": 15.6}, "guest_to_neighbours_A": {"Mo": [2.74, 2.74, 2.74, 2.74, 2.74, 2.74, 2.74, 2.74, 3.12, 3.12, 3.12, 3.12, 3.12, 3.12]}, "guest_Voronoi_volume_A3": 15.7, "largest_move_of_the_host_A": 0.03, "guest_Bader_charge_e": -0.86}}], "at_the_boundary": [{"form": "in place of Mo, 1.4 Å from the plane", "such_places_per_nm2": 16.45, "r²SCAN": {"site_without_the_guest": {"neighbours": "13 Mo at a mean 2.89 Å", "Voronoi_volume_A3": 15.9}, "guest_to_neighbours_A": {"Mo": [2.68, 2.68, 2.69, 2.69, 2.71, 2.76, 2.82, 2.82, 3.05, 3.11, 3.12, 3.12, 3.12]}, "guest_Voronoi_volume_A3": 15.7, "largest_move_of_the_host_A": 0.08, "guest_Bader_charge_e": -0.85, "segregation_energy_eV": -0.43}}, {"form": "in place of Mo, on the plane (the roomiest site)", "such_places_per_nm2": 8.22, "r²SCAN": {"site_without_the_guest": {"neighbours": "14 Mo at a mean 2.94 Å", "Voronoi_volume_A3": 16.2}, "guest_to_neighbours_A": {"Mo": [2.72, 2.73, 2.73, 2.76, 2.77, 2.77, 2.77, 2.78, 3.13, 3.13, 3.13, 3.13, 3.2, 3.2]}, "guest_Voronoi_volume_A3": 16.1, "largest_move_of_the_host_A": 0.04, "guest_Bader_charge_e": -0.84, "segregation_energy_eV": -0.39}}, {"form": "in place of Mo, 2.6 Å from the plane (the tightest site)", "such_places_per_nm2": 16.45, "r²SCAN": {"site_without_the_guest": {"neighbours": "14 Mo at a mean 2.91 Å", "Voronoi_volume_A3": 15.6}, "guest_to_neighbours_A": {"Mo": [2.72, 2.72, 2.72, 2.75, 2.75, 2.75, 2.76, 2.77, 3.1, 3.1, 3.12, 3.12, 3.13, 3.17]}, "guest_Voronoi_volume_A3": 15.7, "largest_move_of_the_host_A": 0.04, "guest_Bader_charge_e": -0.85, "segregation_energy_eV": -0.15}}], "lowest_form": {"segregation_energy_eV": {"r²SCAN": -0.43, "PBEsol": -0.42, "RPBE": -0.41}, "agreement": "The methods agree on the sign. In r²SCAN, PBEsol and RPBE the boundary binds the guest. They span 0.02 eV, or 5% of the largest."}, "cohesion": {"method": "The cell is parted at the weakest cut that was found for the clean boundary (others may be as weak) by 13 Å of vacuum, with a dipole correction, and relaxed. The change in the work of separation is the guest's energy on the faces less that in its lowest form at the boundary (Rice and Wang's measure), so a positive one strengthens it and a negative one embrittles it. This is ideal brittle parting, with no plasticity, and it matters only as far as the guest gathers there. r²SCAN relaxed 3 of the potential's forms on the faces.", "lab_check": "This sort passed its lab check, of the sign of a guest's effect on cohesion in metals. Most of those measurements are loose, and the size of the change is unchecked.", "with_the_guest_in_its_lowest_form_on_or_just_under_either_face": {"form": "in place of Mo, in the outermost plane of a face", "r²SCAN": {"site_without_the_guest": {"neighbours": "8 Mo at a mean 2.80 Å"}, "guest_to_neighbours_A": {"Mo": [2.46, 2.6, 2.61, 2.73, 2.77, 2.95, 3.02, 3.02]}, "largest_move_of_the_host_A": 0.05, "guest_Bader_charge_e": -0.83, "change_in_work_function_eV": 0.06, "segregation_energy_eV": -0.74}, "change_in_work_of_separation_eV_per_guest": {"r²SCAN": -0.31, "PBEsol": -0.25, "RPBE": -0.32}, "at_this_coverage": {"r²SCAN": {"J_m2": -0.07, "percent_of_the_clean_work": -1.2}}, "agreement": "The methods agree on the sign. In r²SCAN, PBEsol and RPBE it lowers the work of separation of the boundary. They span 0.07 eV, or 22% of the largest."}, "with_the_guest_left_where_that_cut_finds_it": "the same form"}, "structure": {"about": "The lowest form at the boundary, relaxed in r²SCAN, in Å, from the guest outwards. The boundary is normal to z.", "cell": [[8.912, 0.0, 0.0], [4.456, 8.186, 0.0], [0.0, 0.0, 25.87]], "atoms": "Ru 0.00 0.00 0.00; Mo 0.00 -0.95 -2.51; Mo 0.00 -0.09 2.68; Mo -2.24 0.87 -1.20; Mo 2.24 0.87 -1.20; Mo 0.00 2.71 0.05; Mo 0.00 -2.76 0.06; Mo 2.22 -1.00 1.42; Mo -2.23 -1.00 1.42; Mo 0.00 1.78 -2.48; Mo -2.20 -1.85 -1.19; Mo 2.21 -1.85 -1.19; Mo 2.20 1.73 1.38; Mo -2.20 1.73 1.38; Mo 0.00 2.66 2.76; Mo 0.00 -2.82 2.77; Mo -2.22 -0.04 -3.77; Mo 2.23 -0.04 -3.77; Mo -2.22 3.60 -1.20; Mo 2.23 3.60 -1.20; Mo 0.00 -3.67 -2.48; Mo -4.46 -0.03 0.03; Mo 2.23 -3.72 1.41; Mo -2.23 -3.72 1.41; Mo -2.22 0.82 4.00; Mo 2.22 0.82 4.00; Mo -2.22 -1.90 4.00; Mo 2.23 -1.90 4.00; Mo 0.00 0.86 -5.06; Mo -2.22 2.69 -3.77; Mo 2.23 2.69 -3.77; Mo -2.23 -2.77 -3.77; Mo 2.23 -2.77 -3.77; Mo -4.45 -0.94 -2.49; Mo 4.46 2.69 0.06; Mo -4.46 -0.08 2.74; Mo -4.46 -2.75 0.05; Mo 0.00 -0.99 5.29; Mo 0.00 -1.87 -5.07; Mo 4.46 1.79 -2.50; Mo 0.00 1.74 5.28; Mo -2.23 3.55 4.01; Mo 2.23 3.55 4.01; Mo 4.46 2.64 2.75; Mo -4.46 -2.81 2.76; Mo 0.00 3.59 -5.06; Mo -4.45 -3.66 -2.48; Mo 0.00 -3.71 5.30; Mo -2.23 -0.96 -6.35; Mo 4.46 0.86 -5.06; Mo 2.23 -0.96 -6.35; Mo -2.22 -0.08 6.57; Mo 2.23 -0.08 6.57; Mo -2.22 1.77 -6.35; Mo 2.23 1.77 -6.35; Mo -4.45 -0.98 5.29; Mo -4.45 -1.87 -5.06; Mo 4.46 1.74 5.29; Mo -2.22 2.65 6.57; Mo 2.23 2.65 6.57; Mo -2.23 -2.80 6.57; Mo 2.23 -2.80 6.57; Mo 0.00 -0.06 -7.64; Mo 4.46 3.60 -5.06; Mo -2.22 -3.69 -6.35; Mo 2.23 -3.69 -6.35; Mo -4.45 -3.71 5.30; Mo 0.00 0.84 7.86; Mo 0.00 -1.89 7.86; Mo 0.00 2.67 -7.64; Mo 0.00 -2.79 -7.63; Mo 0.00 3.56 7.86; Mo -4.45 -0.06 -7.64; Mo 4.46 0.84 7.86; Mo -4.45 -1.89 7.86; Mo -2.22 0.86 -8.92; Mo 4.46 2.67 -7.63; Mo 2.23 0.86 -8.92; Mo -4.45 -2.79 -7.63; Mo -2.22 -1.87 -8.92; Mo 2.23 -1.87 -8.92; Mo -2.22 -0.98 9.15; Mo 2.23 -0.98 9.15; Mo -2.22 1.75 9.15; Mo 2.23 1.75 9.15; Mo 4.46 3.56 7.86; Mo -2.22 3.59 -8.92; Mo 2.23 3.59 -8.92; Mo -2.22 -3.71 9.15; Mo 2.23 -3.71 9.15; Mo 0.01 -0.97 -10.18; Mo 0.01 1.76 -10.18; Mo 0.00 -0.07 10.43; Mo 0.00 2.65 10.44; Mo 0.00 -2.80 10.43; Mo 0.01 -3.70 -10.18; Mo -4.45 -0.97 -10.18; Mo 4.46 1.76 -10.18; Mo -4.45 -0.08 10.44; Mo 4.46 2.65 10.44; Mo -4.45 -2.80 10.43; Mo -4.45 -3.70 -10.18; Mo -2.22 -0.05 -11.54; Mo 2.23 -0.05 -11.54; Mo -2.22 0.85 11.72; Mo 2.23 0.85 11.72; Mo -2.22 2.68 -11.54; Mo 2.23 2.68 -11.54; Mo -2.22 -2.78 -11.54; Mo 2.23 -2.78 -11.54; Mo -2.22 -1.88 11.72; Mo 2.23 -1.88 11.72; Mo -2.22 3.58 11.72; Mo 2.23 3.58 11.72; Mo 0.01 -0.97 -12.89; Mo 0.01 1.76 -12.89; Mo 0.01 -3.70 -12.89; Mo -4.45 -0.97 -12.89; Mo 4.46 1.76 -12.89; Mo -4.45 -3.70 -12.89"}, "run_times": ["relaxations with the learned potential PET-MAD, which propose the guest's sites, 3 runs (120 to 128 atoms): 83 to 114 s each on 16 vCPUs (AMD EPYC, Intel Xeon).", "r²SCAN relaxation, 9 runs (120 to 129 atoms): 177 to 590 s each on 8 vCPUs (AMD EPYC).", "r²SCAN single point, with a search for lower electronic states, in the DFT code, 2 runs (120 to 128 atoms): 340 to 486 s each on 16 vCPUs (AMD EPYC).", "r²SCAN single point, with a search for lower electronic states, in the DFT code, 6 runs (120 to 128 atoms): 40 to 109 s each on one H200.", "PBEsol stresses of the perfect crystal, for its lattice, in the DFT code (1 atoms): 5 s on 16 vCPUs (AMD EPYC).", "PBEsol single point, with a search for lower electronic states, in the DFT code, 5 runs (120 to 128 atoms): 20 to 32 s each on one H200.", "RPBE stresses of the perfect crystal, for its lattice, in the DFT code (1 atoms): 4 s on 16 vCPUs (AMD EPYC).", "RPBE single point, with a search for lower electronic states, in the DFT code, 5 runs (120 to 128 atoms): 15 to 33 s each on one H200.", "r²SCAN relaxation, in which at least one calculation stopped for want of memory, 5 runs: 344 to 1,141 s each on 8 vCPUs (AMD EPYC).", "r²SCAN relaxation (120 atoms): 177 s on 16 vCPUs (AMD EPYC).", "r²SCAN relaxation, 4 runs (120 to 121 atoms): 15 to 32 s each on one H200.", "PBEsol single point, with a search for lower electronic states, in the DFT code (120 atoms): 28 s on one H100.", "RPBE single point, with a search for lower electronic states, in the DFT code (120 atoms): 29 s on one H100."]}